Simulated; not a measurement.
{"material": "Im-3m W(110) on Fm-3m HgF₂(110)", "family": "metals on semiconductors and insulators", "design": {"substrate": "HgF2", "film": "W", "fit": 1}, "method": "One abrupt interface between two stoichiometric slabs in vacuum, at 0 K, with the film strained to the substrate. Indices are on the axes of each space group's standard setting. Each crystal was relaxed beforehand in r²SCAN+rVV10 in VASP. The learned potential PET-MAD ranked its faces and endings, and with D3 chose the arrangement, and but for magnetic metals and some other magnets set the film's thinning and inner displacements and each slab's far face, which DFT holds as they are. r²SCAN+rVV10 in our DFT code (PAW, 480 eV, dipole correction) relaxed up to 6 Å on each side of the interface, and the same atoms of each slab alone, for up to three pairs of endings. The values are those of the pair with the highest work of separation less the cost of its two cuts, which is the potential's less what the bare slabs gain in DFT. Band edges are those of the unstrained bulk crystals in HSE06, plus any spin–orbit shift from r²SCAN in VASP, lined up by the atoms' potentials in each slab's middle, and followed to the interface along any field there.", "check_against_measurements": {"summary": "The barriers were compared with published measurements on 249 pairs, whatever face was measured and with a pair's two barriers related by its measured gap, and were 0.45 eV off for electrons and 0.53 for holes (root mean square), with the largest misses on wide gaps. Their differences between two substrates under one metal beat predicting none, though for electrons only narrowly without the gaps of over 5 eV, but those between two metals on one substrate didn't: they were 0.44 eV off against 0.38, though 70% of those measured at 0.2 eV or more had the right sign. The works were compared with those of 62 pairs, mostly from liquid drops on ceramics or glass and then raised by 28% (the median by which the solid metals' calculated surface energies exceed their liquids' measured surface tensions), and were 0.76 J/m² too high on average, most of all on nitrides, SiC and diamond, and their differences were worse than predicting none (1.04 against 0.54 J/m²). The dipole is unchecked. Where two metals' barriers were calculated to differ by 0.65 eV or more, the measured difference was typically a third of that, so a ranking of metals is the calculation's, and may not hold in real contacts. The 25 electron barriers that were calculated at 0.6 eV or less, with 1.5 eV or more for holes, were 0.5 eV too low on average. About a fifth of the library was added after this comparison: most of its magnets, ordered alloys and semimetals, every crystal of over 24 atoms, and those with Pr, Nd or a noble gas. Eleven electron barriers with those metals, seven of them Cr's, were then 0.77 eV off, or 0.43 without Cr on BN, which was 2.2 eV too low. Three more were stopped unfinished.", "properties": {"electron barrier": {"bar": "missed, with an error in a change of substrate of 0.63 eV, against a bar of 0.40 and 1.31 for predicting no change", "least_change_taken_as_resolved": "0.65 eV"}, "hole barrier": {"bar": "missed, with an error in a change of substrate of 0.80 eV, against a bar of 0.40 and 1.71 for predicting no change", "least_change_taken_as_resolved": "0.8 eV"}}, "failed": {"a barrier's change between two metals on one substrate": "an error of 0.44 eV, against a bar of 0.40 and 0.38 for predicting no change", "work of separation": "an error in a change of 1.04 J/m², against a bar of 0.45 and 0.54 for predicting no change"}}, "warnings": ["Nothing tests how far the two crystals would react in time, or whether this interface could be grown. Other faces, endings or oxygen contents can give very different values."], "caution": "Some of these results are doubtful; see the notes after them.", "substrate": {"formula": "HgF2", "space_group": "Fm-3m", "lattice_lengths_A": [5.54, 5.54, 5.54], "face": "(110)", "cells_in_the_ending": 1, "outer_planes_before_relaxing": "HgF₂, HgF₂ at 2.0 Å", "on_the_relaxed_bare_face": "each element's outermost atom lies at a depth of 0.0 Å for F and 0.1 Å for Hg", "hse06_gap_eV": 2.48, "r2scan_rvv10_gap_without_spin_orbit_coupling_eV": 1.44, "spin_orbit_coupling_included": true, "bare_ionisation_energy_eV": 8.25, "bare_electron_affinity_eV": 5.76}, "film": {"formula": "W", "space_group": "Im-3m", "lattice_lengths_A": [3.159, 3.159, 3.159], "face": "(110)", "cells_in_the_ending": 1, "outer_planes_before_relaxing": "W, W at 2.2 Å", "note": "The lattice lengths are the unstrained crystal's, and the bare levels the strained film's.", "bare_work_function_eV": 4.92}, "fit": "6 cells of W(110) on 2 of HgF₂(110), with [1-1-1] along [001], in 43.4 Å² and 108 atoms; the film is strained by +1.3% and +1.3% in the plane and −0.8% along its normal", "values": {"electron_barrier_eV": 0.05, "hole_barrier_eV": 2.44, "work_of_separation_J_per_m2": 3.59, "shortest_distance_across_A": 1.93, "interface_dipole_eV": -0.89}, "standard_errors": {"electron_barrier_eV": 0.2, "hole_barrier_eV": 0.2, "interface_dipole_eV": 0.2}, "definitions": {"electron_barrier_eV": "The substrate's conduction edge less the Fermi level.", "hole_barrier_eV": "The Fermi level less the substrate's valence edge.", "work_of_separation_J_per_m2": "The energy to part the interface into two relaxed slabs, with the film still strained.", "shortest_distance_across_A": "The shortest distance between an atom of the substrate and one of the film.", "interface_dipole_eV": "How far joining raises the film's levels against the substrate's, from where a common vacuum level puts them.", "standard_errors": "Rough allowances for tied endings, a field in a slab, charge in r²SCAN's bands or a semimetal's gap on the k-mesh. They aren't statistical, and leave out the method's own error."}, "search": ["the learned potential PET-MAD, with D3's dispersion, relaxed 32 placings, and has a work of separation of 3.58 J/m² for this one", "HgF₂ ends, before relaxing and in one cell of its face, in HgF₂, HgF₂ at 2.0 Å"], "other_endings": [], "bonding": "shortest distance across 1.93 Å (W–F, the film's atom first); contacts within 1.17 times their covalent radii and 0.7 Å of both atoms' shortest: W–F 13.8 per nm² at 1.93–2.16 Å, W–Hg 4.6 per nm² at 2.77–2.82 Å", "structure": {"cell_A": [[0.0, 5.54, 0.0], [-7.835, 0.0, 0.0], [0.0, 0.0, 50.4]], "symbols": "Hg F F Hg F F Hg F F Hg F F Hg F F Hg F F Hg F F Hg F F Hg F F Hg F F Hg F F Hg F F Hg F F Hg F F Hg F F Hg F F Hg F F Hg F F Hg F F Hg F F Hg F F Hg F F Hg F F Hg F F W W W W W W W W W W W W W W W W W W W W W W W W W W W W W W W W W W W W", "substrate_atoms": 72, "positions_from_the_learned_potential_A": [[-1.96, 2.77, 7.71], [-4.31, 4.1, 7.6], [-3.53, 1.44, 7.59], [-3.92, 5.53, 9.65], [-1.77, 1.33, 9.72], [-2.15, 4.19, 9.72], [-1.96, 2.77, 11.68], [-3.99, 4.15, 11.68], [-3.85, 1.4, 11.68], [-3.92, 0.0, 13.63], [-1.96, 1.38, 13.63], [-1.96, 4.16, 13.63], [-1.96, 2.77, 15.59], [-3.92, 4.16, 15.59], [-3.92, 1.38, 15.59], [-3.92, 5.54, 17.55], [-1.96, 1.38, 17.55], [-1.96, 4.16, 17.55], [-1.96, 2.77, 19.51], [-3.92, 4.16, 19.51], [-3.92, 1.38, 19.51], [-3.92, 0.0, 21.46], [-1.96, 1.38, 21.46], [-1.96, 4.16, 21.46], [-1.96, 2.77, 23.42], [-3.92, 4.16, 23.42], [-3.92, 1.38, 23.42], [-3.9, 5.51, 25.33], [-2.0, 1.33, 25.38], [-1.99, 4.16, 25.34], [-1.92, 2.76, 27.23], [-3.72, 4.19, 27.54], [-3.81, 1.38, 27.57], [-3.85, 0.01, 29.38], [-1.16, 0.54, 29.9], [-1.78, 3.36, 29.9], [-5.88, 2.77, 7.71], [-0.39, 4.1, 7.6], [-7.45, 1.44, 7.59], [-0.0, 5.53, 9.65], [-5.69, 1.33, 9.72], [-6.07, 4.19, 9.72], [-5.87, 2.77, 11.68], [-0.07, 4.15, 11.68], [-7.76, 1.4, 11.68], [0.0, 0.0, 13.63], [-5.88, 1.38, 13.63], [-5.88, 4.16, 13.63], [-5.88, 2.77, 15.59], [0.0, 4.16, 15.59], [-7.83, 1.38, 15.59], [0.0, 5.54, 17.55], [-5.88, 1.38, 17.55], [-5.88, 4.16, 17.55], [-5.88, 2.77, 19.51], [0.0, 4.16, 19.51], [0.0, 1.38, 19.51], [0.0, 0.0, 21.46], [-5.88, 1.38, 21.46], [-5.88, 4.16, 21.46], [-5.88, 2.77, 23.42], [0.0, 4.16, 23.42], [0.0, 1.38, 23.42], [-0.0, 0.04, 25.38], [-5.78, 1.39, 25.46], [-5.88, 4.2, 25.48], [-5.79, 2.73, 27.33], [-0.34, 4.45, 27.46], [-0.02, 1.59, 27.34], [-7.06, 3.91, 29.37], [-6.52, 1.11, 30.36], [-4.21, 2.77, 30.37], [-0.1, 4.27, 42.81], [-6.63, 5.19, 40.68], [-0.11, 4.27, 38.47], [-6.63, 5.2, 36.26], [-0.11, 4.32, 34.05], [-6.55, 5.18, 31.9], [-2.71, 5.19, 42.81], [-1.41, 0.57, 40.68], [-2.72, 5.19, 38.47], [-1.42, 0.58, 36.26], [-2.71, 5.15, 34.05], [-1.47, 0.6, 31.78], [-5.32, 0.57, 42.81], [-4.02, 1.5, 40.68], [-5.33, 0.57, 38.47], [-4.02, 1.49, 36.26], [-5.31, 0.59, 34.05], [-3.91, 1.41, 31.9], [-0.1, 1.5, 42.81], [-6.63, 2.42, 40.68], [-0.11, 1.5, 38.47], [-6.64, 2.42, 36.26], [-0.11, 1.52, 34.03], [-6.75, 2.51, 31.89], [-2.71, 2.42, 42.81], [-1.41, 3.34, 40.68], [-2.72, 2.42, 38.47], [-1.41, 3.34, 36.26], [-2.7, 2.41, 34.03], [-1.36, 3.32, 31.81], [-5.32, 3.34, 42.81], [-4.02, 4.27, 40.68], [-5.33, 3.34, 38.47], [-4.02, 4.26, 36.26], [-5.34, 3.33, 34.05], [-4.11, 4.29, 31.88]], "relaxed_positions_A": [[-1.96, 2.77, 7.71], [-4.31, 4.1, 7.6], [-3.53, 1.44, 7.59], [-3.92, 5.53, 9.65], [-1.77, 1.33, 9.72], [-2.15, 4.19, 9.72], [-1.96, 2.77, 11.68], [-3.99, 4.15, 11.68], [-3.85, 1.4, 11.68], [-3.92, 0.0, 13.63], [-1.96, 1.38, 13.63], [-1.96, 4.16, 13.63], [-1.96, 2.77, 15.59], [-3.92, 4.16, 15.59], [-3.92, 1.38, 15.59], [-3.92, 5.54, 17.55], [-1.96, 1.38, 17.55], [-1.96, 4.16, 17.55], [-1.96, 2.77, 19.51], [-3.92, 4.16, 19.51], [-3.92, 1.38, 19.51], [-3.92, 0.0, 21.46], [-1.96, 1.38, 21.46], [-1.96, 4.16, 21.46], [-1.96, 2.77, 23.42], [-3.92, 4.16, 23.42], [-3.92, 1.38, 23.42], [-3.9, 5.5, 25.36], [-2.01, 1.33, 25.34], [-1.98, 4.16, 25.32], [-1.91, 2.75, 27.22], [-3.67, 4.2, 27.54], [-3.77, 1.36, 27.55], [-3.89, 0.02, 29.36], [-1.24, 0.59, 29.87], [-1.74, 3.3, 29.85], [-5.88, 2.77, 7.71], [-0.39, 4.1, 7.6], [-7.45, 1.44, 7.59], [-0.0, 5.53, 9.65], [-5.69, 1.33, 9.72], [-6.07, 4.19, 9.72], [-5.87, 2.77, 11.68], [-0.07, 4.15, 11.68], [-7.76, 1.4, 11.68], [0.0, 0.0, 13.63], [-5.88, 1.38, 13.63], [-5.88, 4.16, 13.63], [-5.88, 2.77, 15.59], [0.0, 4.16, 15.59], [-7.83, 1.38, 15.59], [0.0, 5.54, 17.55], [-5.88, 1.38, 17.55], [-5.88, 4.16, 17.55], [-5.88, 2.77, 19.51], [0.0, 4.16, 19.51], [0.0, 1.38, 19.51], [0.0, 0.0, 21.46], [-5.88, 1.38, 21.46], [-5.88, 4.16, 21.46], [-5.88, 2.77, 23.42], [0.0, 4.16, 23.42], [0.0, 1.38, 23.42], [-0.0, 0.03, 25.4], [-5.76, 1.39, 25.42], [-5.87, 4.21, 25.41], [-5.78, 2.73, 27.28], [-0.36, 4.44, 27.47], [-0.04, 1.57, 27.25], [-7.0, 3.9, 29.35], [-6.56, 1.1, 30.31], [-4.19, 2.8, 30.31], [-0.11, 4.27, 42.77], [-6.64, 5.19, 40.64], [-0.12, 4.27, 38.43], [-6.65, 5.2, 36.22], [-0.12, 4.3, 34.02], [-6.62, 5.13, 31.86], [-2.72, 5.19, 42.77], [-1.42, 0.58, 40.64], [-2.73, 5.19, 38.43], [-1.42, 0.58, 36.23], [-2.74, 5.16, 34.02], [-1.47, 0.56, 31.78], [-5.33, 0.58, 42.77], [-4.03, 1.5, 40.64], [-5.34, 0.58, 38.43], [-4.04, 1.5, 36.22], [-5.33, 0.58, 34.0], [-3.95, 1.44, 31.85], [-0.11, 1.5, 42.77], [-6.64, 2.42, 40.64], [-0.12, 1.5, 38.43], [-6.65, 2.42, 36.22], [-0.13, 1.51, 33.99], [-6.75, 2.47, 31.86], [-2.72, 2.42, 42.77], [-1.42, 3.35, 40.64], [-2.73, 2.42, 38.43], [-1.43, 3.34, 36.23], [-2.72, 2.42, 33.99], [-1.4, 3.37, 31.77], [-5.33, 3.35, 42.77], [-4.03, 4.27, 40.64], [-5.34, 3.35, 38.43], [-4.03, 4.26, 36.22], [-5.36, 3.33, 34.0], [-4.07, 4.32, 31.83]], "largest_force_eV_per_A": 0.042}, "notes_on_the_results": {"known_limit": "Against measurements of liquid metals on crystals with a gap, this method's works of separation did worse than predicting no change. They are those of ideal, clean faces, and can be many times the measured ones, above all on diamond, SiC and nitrides. Our DFT code often warns that a k-mesh, which is shifted off Γ, lacks the crystal's symmetry. For 107 bulk crystals with that warning, the HSE06 gaps were within 0.1 eV of VASP's. Its effect on the slabs is untested. ", "warnings": ["The Fermi level has reached r²SCAN's own conduction band, whose carriers hold it back, so the barriers are less sure. The edges are read just behind the relaxed atoms.", "The joined cell has rearranged, moving an atom of F in HgF₂ by 2.4 Å, and another search could end elsewhere."]}, "run_times": ["structure search with the learned potential PET-MAD and D3 (108 atoms): 347 s on 16 vCPUs (AMD EPYC).", "r²SCAN+rVV10 potentials and edges of a bulk crystal in our DFT code (3 atoms): 5 s on 16 vCPUs (AMD EPYC).", "HSE06 band edges of a bulk crystal in our DFT code (3 atoms): 7 s on 16 vCPUs (AMD EPYC).", "r²SCAN+rVV10 relaxation of a slab in our DFT code, 3 runs (36 to 108 atoms): 51 to 323 s each on 16 vCPUs (AMD EPYC, Intel Xeon).", "r²SCAN+rVV10 single point of a slab in our DFT code, 3 runs (36 to 108 atoms): 34 to 381 s each on 16 vCPUs (Intel Xeon)."]}